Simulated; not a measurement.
{"material": "Pn-3m Cu₂O(110) on P-4m2 InGaAs₂(100) [zincblende (110)]", "family": "junctions of semiconductors and insulators", "design": {"substrate": "InGaAs2", "film": "Cu2O", "fit": 1}, "method": "One abrupt interface between two stoichiometric slabs in vacuum, at 0 K, with the film strained to the substrate. Indices are on the axes of each space group's standard setting. Each crystal was relaxed beforehand in r²SCAN+rVV10 in VASP. The learned potential PET-MAD ranked its faces and endings, and with D3 chose the arrangement, and but for magnetic metals and some other magnets set the film's thinning and inner displacements and each slab's far face, which DFT holds as they are. r²SCAN+rVV10 in our DFT code (PAW, 480 eV, dipole correction) relaxed up to 6 Å on each side of the interface, and the same atoms of each slab alone, for up to three pairs of endings. The values are those of the pair with the highest work of separation less the cost of its two cuts, which is the potential's less what the bare slabs gain in DFT. That pair's bare film is then compared, by its shape, with a table, made once beforehand, of the substrates that this library's calculations relaxed for the same cut of its face. Here the most like of them lies clearly above the lowest in a cell that tiles this one, of those with no more paired anions. So the film is also started from that lowest slab, strained to fit, and relaxed and run in the same way as the search's. It ends 0.17 J/m² lower, so the work of separation, the film's bare levels and the dipole are that film's. The field that carries the film's band edges to the interface in the joined cell is still fitted with the search's own film. Band edges are those of the unstrained bulk crystals in HSE06, plus any spin–orbit shift, lined up by the atoms' potentials in each slab's middle, and followed to the interface along any field there. The spin–orbit shifts of InGaAs₂ and Cu₂O are from r²SCAN in VASP.", "check_against_measurements": {"summary": "The valence offsets were compared with published measurements on 103 pairs, whatever face was measured, and the conduction offsets on 40, many of them derived from measured gaps. They were 0.91 and 0.93 eV off (root mean square). Half of the valence offsets were within 0.38 eV, but 19 missed by over 1 eV, and the worst by 3.9 eV. Sorted afterwards, those with a face that is said to be made neutral by a partly filled plane, or with a warning of a field, did no better than predicting no change, and those with a gap of over 6 eV were about 1.2 eV off. The work and the dipole are unchecked. About a fifth of the library was added after this comparison: most of its magnets, ordered alloys and semimetals, every crystal of over 24 atoms, and those with Pr, Nd or a noble gas.", "properties": {"valence offset": {"bar": "missed, with a mean error in a change of 0.92 eV, against a bar of 0.35 and 1.76 for predicting no change", "least_change_taken_as_resolved": "0.95 eV"}, "conduction offset": {"bar": "missed, with a mean error in a change of 0.70 eV, against a bar of 0.35 and 1.42 for predicting no change", "least_change_taken_as_resolved": "0.95 eV"}}}, "warnings": ["Under this face, InGaAs₂'s ordered cell has planes with unlike shares of In and Ga, where a random alloy's are alike. So its bare levels and the values belong to this ordering and ending, and needn't be the alloy's.", "InGaAs₂ is a small ordered cell, which stands for a crystal whose mixed atoms are usually disordered. Its gap and band edges may differ from a random one's by a few tenths of an eV.", "Nothing tests how far the two crystals would react in time, or whether this interface could be grown. Other faces, endings or oxygen contents can give very different values."], "caution": "Some of these results are doubtful; see the notes after them.", "substrate": {"formula": "InGaAs2", "space_group": "P-4m2", "lattice_lengths_A": [4.129, 4.129, 5.929], "face": "(100)", "cells_in_the_ending": 1, "outer_planes_before_relaxing": "InAs, GaAs at 2.1 Å", "on_the_relaxed_bare_face": "each element's outermost atom lies at a depth of 0.0 Å for As, 0.6 Å for In and 2.2 Å for Ga", "hse06_gap_eV": 0.56, "r2scan_rvv10_gap_without_spin_orbit_coupling_eV": 0.33, "spin_orbit_coupling_included": true, "bare_ionisation_energy_eV": 4.96, "bare_electron_affinity_eV": 4.4}, "film": {"formula": "Cu2O", "space_group": "Pn-3m", "lattice_lengths_A": [4.24, 4.24, 4.24], "face": "(110)", "cells_in_the_ending": 1, "outer_planes_before_relaxing": "Cu, Cu₂O₂ at 1.5 Å, Cu₂ at 3.0 Å (the cut goes through a plane of Cu₂, and leaves it partly filled, with Cu)", "on_the_relaxed_bare_face": "each element's outermost atom lies at a depth of 0.0 Å for Cu and 0.5 Å for O", "note": "The lattice lengths are the unstrained crystal's, and the bare levels the strained film's.", "hse06_gap_eV": 1.95, "r2scan_rvv10_gap_without_spin_orbit_coupling_eV": 0.79, "spin_orbit_coupling_included": true, "bare_ionisation_energy_eV": 5.33, "bare_electron_affinity_eV": 3.38}, "fit": "1 cell of Cu₂O(110) on 1 of InGaAs₂(100), with [001] along [010], in 24.5 Å² and 72 atoms; the film is strained by −1.1% and −2.6% in the plane and +3.2% along its normal", "values": {"valence_offset_eV": -0.44, "conduction_offset_eV": 0.96, "work_of_separation_J_per_m2": null, "shortest_distance_across_A": 2.24, "interface_dipole_eV": -0.08, "alignment": "straddling (type I), with the lower conduction edge in InGaAs₂ and the higher valence edge in InGaAs₂"}, "standard_errors": {}, "definitions": {"valence_offset_eV": "The film's valence edge less the substrate's.", "conduction_offset_eV": "The film's conduction edge less the substrate's.", "work_of_separation_J_per_m2": "The energy to part the interface into two relaxed slabs, with the film still strained.", "shortest_distance_across_A": "The shortest distance between an atom of the substrate and one of the film.", "interface_dipole_eV": "How far joining raises the film's levels against the substrate's, from where a common vacuum level puts them."}, "search": ["InGaAs₂ ends, before relaxing and in one cell of its face, in InAs, GaAs at 2.1 Å", "Cu₂O ends, before relaxing and in one cell of its face, in Cu, Cu₂O₂ at 1.5 Å, Cu₂ at 3.0 Å (the cut goes through a plane of Cu₂, and leaves it partly filled, with Cu)", "InGaAs₂'s indices are on its ordered cell's axes, and its (100) is the (110) face of its parent zincblende"], "other_endings": ["with InGaAs₂ ending in GaAs, InAs at 2.1 Å, the search's own cells rank 0.24 J/m² behind in the same DFT, and that pair was taken no further"], "bonding": "shortest distance across 2.24 Å (O–In, the film's atom first); contacts within 1.17 times their covalent radii and 0.7 Å of both atoms' shortest: O–In 4.1 per nm² at 2.24 Å, Cu–As 12.3 per nm² at 2.35–2.87 Å, Cu–In 4.1 per nm² at 2.76 Å", "structure": {"cell_A": [[4.129, 0.0, 0.0], [0.0, 5.929, 0.0], [0.0, 0.0, 61.44]], "symbols": "Ga As In As Ga As In As Ga As In As Ga As In As Ga As In As Ga As In As Cu Cu Cu O O Cu Cu Cu Cu O O Cu Cu Cu Cu O O Cu Cu Cu Cu O O Cu Cu Cu Cu O O Cu Cu Cu Cu O O Cu Cu Cu Cu O O Cu Cu Cu Cu O O Cu", "substrate_atoms": 24, "positions_from_the_learned_potential_A": [[2.06, 2.57, 7.62], [4.12, 1.47, 6.86], [0.0, 0.03, 9.09], [2.06, 4.35, 9.28], [2.07, 2.94, 11.33], [0.0, 1.56, 11.26], [0.0, 0.0, 13.36], [2.06, 4.33, 13.36], [2.06, 2.96, 15.43], [0.0, 1.6, 15.43], [0.0, 0.0, 17.49], [2.06, 4.33, 17.49], [2.06, 2.96, 19.55], [0.0, 1.6, 19.55], [0.0, 0.0, 21.62], [2.06, 4.33, 21.62], [2.06, 2.96, 23.68], [0.0, 1.6, 23.68], [0.0, 0.04, 25.78], [2.07, 4.37, 25.7], [2.03, 3.04, 27.74], [4.1, 1.68, 27.86], [0.16, 0.12, 29.94], [2.14, 4.26, 29.83], [1.19, 0.65, 54.58], [2.66, 4.98, 53.69], [2.65, 2.25, 53.69], [3.55, 0.65, 53.95], [1.49, 3.61, 53.82], [0.45, 3.61, 52.33], [0.23, 0.65, 52.25], [2.46, 2.12, 50.8], [2.46, 5.11, 50.79], [3.52, 3.62, 50.8], [1.35, 0.65, 50.79], [0.36, 0.65, 49.26], [0.36, 3.61, 49.26], [2.43, 5.09, 47.71], [2.43, 2.13, 47.71], [3.5, 0.65, 47.71], [1.35, 3.61, 47.71], [0.36, 3.61, 46.16], [0.36, 0.65, 46.17], [2.43, 2.13, 44.62], [2.43, 5.1, 44.62], [3.5, 3.61, 44.62], [1.35, 0.65, 44.62], [0.36, 0.65, 43.07], [0.36, 3.61, 43.07], [2.43, 5.09, 41.53], [2.43, 2.13, 41.52], [3.5, 0.65, 41.53], [1.35, 3.61, 41.53], [0.36, 3.61, 39.98], [0.36, 0.65, 39.98], [2.43, 2.13, 38.43], [2.43, 5.1, 38.43], [3.5, 3.61, 38.43], [1.35, 0.65, 38.43], [0.36, 0.65, 36.89], [0.36, 3.61, 36.89], [2.46, 5.11, 35.37], [2.47, 2.14, 35.42], [3.54, 0.66, 35.32], [1.41, 3.62, 35.39], [0.22, 3.58, 34.0], [0.08, 0.67, 33.59], [2.05, 2.1, 32.38], [2.07, 5.14, 32.55], [3.16, 3.58, 32.63], [0.95, 0.66, 31.96], [0.34, 3.66, 31.22]], "relaxed_positions_A": [[2.06, 2.57, 7.62], [4.12, 1.47, 6.86], [0.0, 0.03, 9.09], [2.06, 4.35, 9.28], [2.07, 2.94, 11.33], [0.0, 1.56, 11.26], [0.0, 0.0, 13.36], [2.06, 4.33, 13.36], [2.06, 2.96, 15.43], [0.0, 1.6, 15.43], [0.0, 0.0, 17.49], [2.06, 4.33, 17.49], [2.06, 2.96, 19.55], [0.0, 1.6, 19.55], [0.0, 0.0, 21.62], [2.06, 4.33, 21.62], [2.06, 2.96, 23.68], [0.0, 1.6, 23.68], [0.0, 0.04, 25.8], [2.07, 4.38, 25.69], [2.04, 3.06, 27.74], [4.1, 1.69, 27.87], [0.11, 0.1, 29.96], [2.11, 4.31, 29.82], [1.17, 0.65, 54.61], [2.64, 4.97, 53.72], [2.64, 2.24, 53.71], [3.54, 0.64, 53.98], [1.47, 3.61, 53.85], [0.43, 3.61, 52.36], [0.21, 0.64, 52.27], [2.44, 2.11, 50.83], [2.44, 5.11, 50.82], [3.51, 3.61, 50.83], [1.34, 0.65, 50.81], [0.35, 0.64, 49.28], [0.35, 3.61, 49.29], [2.41, 5.09, 47.74], [2.41, 2.13, 47.74], [3.49, 0.64, 47.74], [1.34, 3.61, 47.74], [0.35, 3.61, 46.19], [0.35, 0.64, 46.19], [2.41, 2.12, 44.65], [2.41, 5.09, 44.64], [3.49, 3.61, 44.65], [1.34, 0.64, 44.65], [0.35, 0.64, 43.1], [0.35, 3.61, 43.1], [2.41, 5.09, 41.55], [2.41, 2.13, 41.55], [3.49, 0.64, 41.55], [1.34, 3.61, 41.55], [0.35, 3.61, 40.01], [0.35, 0.64, 40.01], [2.41, 2.12, 38.46], [2.41, 5.09, 38.46], [3.49, 3.61, 38.46], [1.34, 0.64, 38.46], [0.35, 0.64, 36.91], [0.35, 3.61, 36.91], [2.45, 5.11, 35.37], [2.46, 2.12, 35.43], [3.55, 0.64, 35.33], [1.4, 3.61, 35.43], [0.24, 3.56, 34.01], [0.1, 0.62, 33.61], [2.07, 2.04, 32.4], [2.08, 5.08, 32.54], [3.18, 3.51, 32.64], [0.96, 0.61, 31.97], [0.37, 3.6, 31.24]], "largest_force_eV_per_A": 0.028}, "notes_on_the_results": {"warnings": ["Cu₂O's bare levels, and so the dipole, are those of its partly filled plane, and may be far from a real surface's. So may the line-up, where the crystals hardly bond.", "Alone, the slab of Cu₂O has rearranged, moving an atom of Cu by 1.8 Å. Its bare levels are that slab's, and the work is measured against it.", "The joined cell is the search's own, and wasn't started again from the lower bare film, so it may not be the lowest. A lower one would have a higher work, and could have another line-up and dipole.", "The comparison with measurements had each search's own bare slabs and joined cell, so it doesn't test a work that is found this way."], "why_null": "Values of work_of_separation_J_per_m2 that aren't known to be sound are left out."}, "run_times": ["structure search with the learned potential PET-MAD and D3 (72 atoms): 207 s on 16 vCPUs (AMD EPYC).", "r²SCAN+rVV10 potentials and edges of a bulk crystal in our DFT code, 2 runs (4 to 6 atoms): 6 s each on 16 vCPUs (AMD EPYC).", "HSE06 band edges of a bulk crystal in our DFT code, 2 runs (4 to 6 atoms): 7 to 9 s each on 16 vCPUs (AMD EPYC).", "r²SCAN+rVV10 relaxation of a slab in our DFT code, 5 runs (24 to 72 atoms): 25 to 368 s each on 16 vCPUs (AMD EPYC, Intel Xeon).", "r²SCAN+rVV10 single point of a slab in our DFT code, 5 runs (24 to 72 atoms): 17 to 162 s each on 16 vCPUs (AMD EPYC, Intel Xeon).", "r²SCAN+rVV10 relaxation of the film that starts from the table's slab in our DFT code (48 atoms): 196 s on 16 vCPUs (Intel Xeon).", "r²SCAN+rVV10 single point of the film that starts from the table's slab in our DFT code (48 atoms): 39 s on 16 vCPUs (Intel Xeon).", "HSE06 band edges of InGaAs₂, at listed points and over the zone, in our DFT code (4 atoms): 11 s on 16 vCPUs (Intel Xeon).", "HSE06 band edges of Cu₂O, at listed points and over the zone, in our DFT code (6 atoms): 9 s on 16 vCPUs (AMD EPYC)."]}